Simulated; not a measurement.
{"series": "Clusters of 2 atoms on monolayer MoSe₂", "what_changes": "the metal", "about": "These values are gathered from the members' own records, and the series may have further members that aren't given here. A pair of members is compared in the methods that have both. The methods disagree on it if two put it in opposite orders, each by more than any stated margin, and it's otherwise too close to tell if one is within that margin. Signs are counted likewise. A percentage is null where the mean size is within the margin. Agreement between methods doesn't show that they're right.", "quantities": [{"quantity": "heaped less flat, for the whole cluster (positive if flat is lower), in eV", "methods_and_checks": ["Slab DFT in our DFT code, on the lowest flat and heaped clusters that a search with learned potentials and DFT found. Each semilocal method relaxed those, and any hybrid's or VASP's values are single points. A positive binding is a gain. One that breaks or much stretches a bond of the slab counts as reacted, and is used only where no other was found, or where most clusters react. A cluster is heaped if an atom sits on top of others, or stands over 1.2 Å above one and clearly further from the slab, so an upright one counts. Any other is called flat, and can be tilted, puckered or even three-dimensional. Either may be a saddle. This method missed our own marks against measurements. In r²SCAN+rVV10, dimers' binding on metals had a median error of 47% (0.09 eV; always guessing the measured median gives 34%), too strong in 6 of 14, with the right sign in 10 of 11 changes over 0.1 eV. Lone atoms' binding, nearly all on metals, had a median error of 26% (0.53 eV; always guessing the measured median gives 15%), too strong in 21 of 26, with the right sign in 48 of 62 changes over 0.1 eV. Whether the flat cluster of six is the lower gave the observed wetting in 50 of 59 pairs, and wrongly said 'wets' in 9 and 'does not wet' in 0, while guessing that metals alone are wetted gets 50. No nitride, silica or passivated face was among these. The search can miss a form's lowest cluster, and the slab, its mesh or a sheet's cell can be too small. A search of twice the effort from another seed, on 25 random pairs whose surface mostly stays intact, ended over 0.1 eV lower for 8 of 129 structures and as much higher for 1 (by at most 1.2 eV, or 11% of that one's binding against free atoms). It found 6 forms that the first hadn't, and missed 3. With a denser mesh (and a metal one layer thicker) or a wider sheet, the binding per atom of 12 clusters of four against free atoms moved by at most 0.09 eV (2%). Heaped less flat moved by at most 0.11 eV (10% of its mean size), but for one case whose new search missed the lowest heap, by 2.0 eV."], "members": [{"member": "Ag", "r²SCAN+rVV10": 0.12, "PBEsol": 0.08, "rev-vdW-DF2": 0.03, "HSE06+D3(BJ)": 0.14}, {"member": "Au", "r²SCAN+rVV10": -0.28, "PBEsol": -0.23, "rev-vdW-DF2": -0.3, "HSE06+D3(BJ)": -0.16}, {"member": "Co", "note": "Its flat form's atoms differ in height by 1.8 Å, so that form isn't a level layer. A reacted structure lies 0.3 eV lower in r²SCAN+rVV10. Its own record lists doubts.", "r²SCAN+rVV10": 0.5, "PBEsol": 1.03, "rev-vdW-DF2": 0.66, "HSE06+D3(BJ)": -0.18}, {"member": "Cu", "r²SCAN+rVV10": 0.01, "PBEsol": 0.03, "rev-vdW-DF2": -0.1, "HSE06+D3(BJ)": 0.03}, {"member": "Fe", "note": "Its flat form's atoms differ in height by 1.3 Å, so that form isn't a level layer. A reacted structure lies 2.3 eV lower in r²SCAN+rVV10. Its own record lists doubts.", "r²SCAN+rVV10": 0.03, "PBEsol": 0.16, "rev-vdW-DF2": 0.04, "HSE06+D3(BJ)": -0.01}, {"member": "Ir", "note": "Its flat form's atoms differ in height by 0.9 Å, so that form isn't a level layer. A reacted structure lies 2.9 eV lower in r²SCAN+rVV10. Its own record lists doubts.", "r²SCAN+rVV10": -0.13, "PBEsol": 0.14, "rev-vdW-DF2": -0.05, "HSE06+D3(BJ)": 0.08}, {"member": "Mg", "r²SCAN+rVV10": 0.35, "HSE06+D3(BJ)": 0.35}, {"member": "Mn", "note": "A reacted structure lies 2.3 eV lower in r²SCAN+rVV10. Its own record lists doubts.", "r²SCAN+rVV10": 0.67, "PBEsol": 0.22, "rev-vdW-DF2": 0.16, "HSE06+D3(BJ)": 1.11}, {"member": "Mo", "note": "A reacted structure lies 2.8 eV lower in r²SCAN+rVV10. In PBEsol and rev-vdW-DF2 its lone adatom is another, from a wider search. Its own record lists doubts.", "r²SCAN+rVV10": 0.15, "PBEsol": 0.27, "rev-vdW-DF2": 0.25, "HSE06+D3(BJ)": 0.2}, {"member": "Nb", "note": "A reacted structure lies 3.8 eV lower in r²SCAN+rVV10. Its own record lists doubts.", "PBEsol": 1.0, "rev-vdW-DF2": 0.75, "HSE06+D3(BJ)": 0.65}, {"member": "Ni", "note": "Its own record lists doubts.", "r²SCAN+rVV10": 0.91, "PBEsol": 1.67, "rev-vdW-DF2": 1.16, "HSE06+D3(BJ)": 0.32}, {"member": "Pt", "note": "Its flat form's atoms differ in height by 0.9 Å, so that form isn't a level layer. Its own record lists doubts.", "r²SCAN+rVV10": 0.35, "PBEsol": 0.48, "rev-vdW-DF2": 0.35, "HSE06+D3(BJ)": 0.78}, {"member": "Re", "note": "Its flat form's atoms differ in height by 0.8 Å, so that form isn't a level layer. A reacted structure lies 3.3 eV lower in r²SCAN+rVV10. Its own record lists doubts.", "r²SCAN+rVV10": -0.64, "PBEsol": -0.51, "rev-vdW-DF2": -0.52, "HSE06+D3(BJ)": -0.66}, {"member": "Rh", "note": "A reacted structure lies 0.9 eV lower in r²SCAN+rVV10. Its own record lists doubts.", "r²SCAN+rVV10": 1.33, "PBEsol": 1.62, "rev-vdW-DF2": 1.26, "HSE06+D3(BJ)": 1.34}, {"member": "Ru", "note": "Its flat form's atoms differ in height by 0.9 Å, so that form isn't a level layer. A reacted structure lies 2.0 eV lower in r²SCAN+rVV10. Its own record lists doubts.", "r²SCAN+rVV10": 0.49, "HSE06+D3(BJ)": 0.58}, {"member": "Sb", "note": "In PBEsol its lone adatom is another, from a wider search. Its own record lists doubts.", "r²SCAN+rVV10": 0.08, "PBEsol": 0.05, "HSE06+D3(BJ)": 0.18}, {"member": "Ta", "note": "Its flat form's atoms differ in height by 0.8 Å, so that form isn't a level layer. A reacted structure lies 4.8 eV lower in r²SCAN+rVV10. Its own record lists doubts.", "rev-vdW-DF2": 1.04, "HSE06+D3(BJ)": 1.29}, {"member": "W", "note": "A reacted structure lies 4.4 eV lower in r²SCAN+rVV10. Its own record lists doubts.", "r²SCAN+rVV10": 0.07, "PBEsol": 0.15, "rev-vdW-DF2": 0.16, "HSE06+D3(BJ)": 0.1}]}, {"quantity": "binding per atom, against lone adatoms, in eV", "methods_and_checks": ["Slab DFT in our DFT code, on the lowest flat and heaped clusters that a search with learned potentials and DFT found. Each semilocal method relaxed those, and any hybrid's or VASP's values are single points. A positive binding is a gain. One that breaks or much stretches a bond of the slab counts as reacted, and is used only where no other was found, or where most clusters react. A cluster is heaped if an atom sits on top of others, or stands over 1.2 Å above one and clearly further from the slab, so an upright one counts. Any other is called flat, and can be tilted, puckered or even three-dimensional. Either may be a saddle. This method missed our own marks against measurements. In r²SCAN+rVV10, dimers' binding on metals had a median error of 47% (0.09 eV; always guessing the measured median gives 34%), too strong in 6 of 14, with the right sign in 10 of 11 changes over 0.1 eV. Lone atoms' binding, nearly all on metals, had a median error of 26% (0.53 eV; always guessing the measured median gives 15%), too strong in 21 of 26, with the right sign in 48 of 62 changes over 0.1 eV. Whether the flat cluster of six is the lower gave the observed wetting in 50 of 59 pairs, and wrongly said 'wets' in 9 and 'does not wet' in 0, while guessing that metals alone are wetted gets 50. No nitride, silica or passivated face was among these. The search can miss a form's lowest cluster, and the slab, its mesh or a sheet's cell can be too small. A search of twice the effort from another seed, on 25 random pairs whose surface mostly stays intact, ended over 0.1 eV lower for 8 of 129 structures and as much higher for 1 (by at most 1.2 eV, or 11% of that one's binding against free atoms). It found 6 forms that the first hadn't, and missed 3. With a denser mesh (and a metal one layer thicker) or a wider sheet, the binding per atom of 12 clusters of four against free atoms moved by at most 0.09 eV (2%). Heaped less flat moved by at most 0.11 eV (10% of its mean size), but for one case whose new search missed the lowest heap, by 2.0 eV."], "members": [{"member": "Ag", "r²SCAN+rVV10": 0.53, "PBEsol": 0.54, "rev-vdW-DF2": 0.53, "HSE06+D3(BJ)": 0.49}, {"member": "Al", "r²SCAN+rVV10": 0.19, "PBEsol": 0.25, "rev-vdW-DF2": 0.19, "HSE06+D3(BJ)": 0.03}, {"member": "Au", "r²SCAN+rVV10": 0.92, "PBEsol": 0.87, "rev-vdW-DF2": 0.87, "HSE06+D3(BJ)": 0.82}, {"member": "Bi", "note": "Its own record lists doubts.", "r²SCAN+rVV10": 1.01, "PBEsol": 1.31, "rev-vdW-DF2": 1.28, "HSE06+D3(BJ)": 1.02}, {"member": "Co", "note": "Its flat form's atoms differ in height by 1.8 Å, so that form isn't a level layer. A reacted structure lies 0.3 eV lower in r²SCAN+rVV10. Its own record lists doubts.", "r²SCAN+rVV10": 0.33, "PBEsol": 0.33, "rev-vdW-DF2": 0.35, "HSE06+D3(BJ)": 0.26}, {"member": "Cu", "r²SCAN+rVV10": 0.32, "PBEsol": 0.37, "rev-vdW-DF2": 0.47, "HSE06+D3(BJ)": 0.28}, {"member": "Fe", "note": "Its flat form's atoms differ in height by 1.3 Å, so that form isn't a level layer. A reacted structure lies 2.3 eV lower in r²SCAN+rVV10. Its own record lists doubts.", "r²SCAN+rVV10": 0.17, "PBEsol": 0.13, "rev-vdW-DF2": 0.25, "HSE06+D3(BJ)": 0.32}, {"member": "In", "note": "Its own record lists doubts.", "r²SCAN+rVV10": 0.15, "PBEsol": 0.18, "rev-vdW-DF2": 0.16, "HSE06+D3(BJ)": 0.03}, {"member": "Ir", "note": "Its flat form's atoms differ in height by 0.9 Å, so that form isn't a level layer. A reacted structure lies 2.9 eV lower in r²SCAN+rVV10. Its own record lists doubts.", "r²SCAN+rVV10": 0.45, "PBEsol": 0.29, "HSE06+D3(BJ)": 0.32}, {"member": "Mg", "r²SCAN+rVV10": 0.2, "PBEsol": 0.19, "rev-vdW-DF2": 0.13, "HSE06+D3(BJ)": 0.2}, {"member": "Mn", "note": "A reacted structure lies 2.3 eV lower in r²SCAN+rVV10. Its own record lists doubts.", "r²SCAN+rVV10": 0.31, "HSE06+D3(BJ)": 0.25}, {"member": "Mo", "note": "A reacted structure lies 2.8 eV lower in r²SCAN+rVV10. In PBEsol and rev-vdW-DF2 its lone adatom is another, from a wider search. Its own record lists doubts.", "r²SCAN+rVV10": 0.99, "PBEsol": 1.54, "rev-vdW-DF2": 1.66, "HSE06+D3(BJ)": 0.86}, {"member": "Nb", "note": "A reacted structure lies 3.8 eV lower in r²SCAN+rVV10. Its own record lists doubts.", "r²SCAN+rVV10": 0.72, "HSE06+D3(BJ)": 0.6}, {"member": "Ni", "note": "Its own record lists doubts.", "r²SCAN+rVV10": -0.06, "PBEsol": -0.03, "rev-vdW-DF2": -0.06, "HSE06+D3(BJ)": -0.18}, {"member": "Pd", "note": "Its own record lists doubts.", "r²SCAN+rVV10": 0.05, "PBEsol": 0.05, "rev-vdW-DF2": 0.05, "HSE06+D3(BJ)": 0.03}, {"member": "Pt", "note": "Its flat form's atoms differ in height by 0.9 Å, so that form isn't a level layer. Its own record lists doubts.", "r²SCAN+rVV10": 0.12, "PBEsol": 0.05, "rev-vdW-DF2": 0.14, "HSE06+D3(BJ)": 0.04}, {"member": "Re", "note": "Its flat form's atoms differ in height by 0.8 Å, so that form isn't a level layer. A reacted structure lies 3.3 eV lower in r²SCAN+rVV10. Its own record lists doubts.", "r²SCAN+rVV10": 1.5, "PBEsol": 1.64, "HSE06+D3(BJ)": 1.34}, {"member": "Rh", "note": "A reacted structure lies 0.9 eV lower in r²SCAN+rVV10. Its own record lists doubts.", "r²SCAN+rVV10": 0.26, "PBEsol": 0.3, "rev-vdW-DF2": 0.28, "HSE06+D3(BJ)": 0.2}, {"member": "Ru", "note": "Its flat form's atoms differ in height by 0.9 Å, so that form isn't a level layer. A reacted structure lies 2.0 eV lower in r²SCAN+rVV10. Its own record lists doubts.", "r²SCAN+rVV10": 0.27, "PBEsol": 0.22, "rev-vdW-DF2": 0.3, "HSE06+D3(BJ)": 0.17}, {"member": "Sb", "note": "In PBEsol its lone adatom is another, from a wider search. Its own record lists doubts.", "r²SCAN+rVV10": 1.33, "PBEsol": 1.52, "rev-vdW-DF2": 1.52, "HSE06+D3(BJ)": 1.28}, {"member": "Sn", "note": "Its own record lists doubts.", "r²SCAN+rVV10": 0.79, "PBEsol": 0.95, "rev-vdW-DF2": 0.86, "HSE06+D3(BJ)": 0.82}, {"member": "Ta", "note": "Its flat form's atoms differ in height by 0.8 Å, so that form isn't a level layer. A reacted structure lies 4.8 eV lower in r²SCAN+rVV10. Its own record lists doubts.", "r²SCAN+rVV10": 0.99, "HSE06+D3(BJ)": 1.01}, {"member": "Ti", "note": "Its own record lists doubts.", "HSE06+D3(BJ)": 0.35}, {"member": "W", "note": "A reacted structure lies 4.4 eV lower in r²SCAN+rVV10. Its own record lists doubts.", "r²SCAN+rVV10": 1.27, "HSE06+D3(BJ)": 1.14}, {"member": "Zn", "r²SCAN+rVV10": 0.12, "PBEsol": 0.13, "rev-vdW-DF2": 0.05, "HSE06+D3(BJ)": -0.06}]}, {"quantity": "energy per atom over the bulk metal, in eV", "methods_and_checks": ["Slab DFT in our DFT code, on the lowest flat and heaped clusters that a search with learned potentials and DFT found. Each semilocal method relaxed those, and any hybrid's or VASP's values are single points. A positive binding is a gain. One that breaks or much stretches a bond of the slab counts as reacted, and is used only where no other was found, or where most clusters react. A cluster is heaped if an atom sits on top of others, or stands over 1.2 Å above one and clearly further from the slab, so an upright one counts. Any other is called flat, and can be tilted, puckered or even three-dimensional. Either may be a saddle. This method missed our own marks against measurements. In r²SCAN+rVV10, dimers' binding on metals had a median error of 47% (0.09 eV; always guessing the measured median gives 34%), too strong in 6 of 14, with the right sign in 10 of 11 changes over 0.1 eV. Lone atoms' binding, nearly all on metals, had a median error of 26% (0.53 eV; always guessing the measured median gives 15%), too strong in 21 of 26, with the right sign in 48 of 62 changes over 0.1 eV. Whether the flat cluster of six is the lower gave the observed wetting in 50 of 59 pairs, and wrongly said 'wets' in 9 and 'does not wet' in 0, while guessing that metals alone are wetted gets 50. No nitride, silica or passivated face was among these. The search can miss a form's lowest cluster, and the slab, its mesh or a sheet's cell can be too small. A search of twice the effort from another seed, on 25 random pairs whose surface mostly stays intact, ended over 0.1 eV lower for 8 of 129 structures and as much higher for 1 (by at most 1.2 eV, or 11% of that one's binding against free atoms). It found 6 forms that the first hadn't, and missed 3. With a denser mesh (and a metal one layer thicker) or a wider sheet, the binding per atom of 12 clusters of four against free atoms moved by at most 0.09 eV (2%). Heaped less flat moved by at most 0.11 eV (10% of its mean size), but for one case whose new search missed the lowest heap, by 2.0 eV."], "members": [{"member": "Ag", "r²SCAN+rVV10": 1.8, "PBEsol": 1.73, "rev-vdW-DF2": 1.54}, {"member": "Al", "r²SCAN+rVV10": 2.16, "PBEsol": 2.01, "rev-vdW-DF2": 1.79}, {"member": "Au", "r²SCAN+rVV10": 1.86, "PBEsol": 1.76, "rev-vdW-DF2": 1.56}, {"member": "Co", "note": "Its flat form's atoms differ in height by 1.8 Å, so that form isn't a level layer. A reacted structure lies 0.3 eV lower in r²SCAN+rVV10. Its own record lists doubts.", "r²SCAN+rVV10": 2.57, "PBEsol": 2.55, "rev-vdW-DF2": 2.5}, {"member": "Cu", "r²SCAN+rVV10": 2.2, "PBEsol": 2.08, "rev-vdW-DF2": 1.88}, {"member": "Fe", "note": "Its flat form's atoms differ in height by 1.3 Å, so that form isn't a level layer. A reacted structure lies 2.3 eV lower in r²SCAN+rVV10. Its own record lists doubts.", "r²SCAN+rVV10": 3.05, "PBEsol": 3.12, "rev-vdW-DF2": 2.93}, {"member": "Ir", "note": "Its flat form's atoms differ in height by 0.9 Å, so that form isn't a level layer. A reacted structure lies 2.9 eV lower in r²SCAN+rVV10. Its own record lists doubts.", "r²SCAN+rVV10": 4.24, "PBEsol": 4.33, "rev-vdW-DF2": 4.15}, {"member": "Mg", "PBEsol": 1.1, "rev-vdW-DF2": 0.89}, {"member": "Mo", "note": "A reacted structure lies 2.8 eV lower in r²SCAN+rVV10. In PBEsol and rev-vdW-DF2 its lone adatom is another, from a wider search. Its own record lists doubts.", "r²SCAN+rVV10": 4.03, "PBEsol": 4.12, "rev-vdW-DF2": 3.88}, {"member": "Nb", "note": "A reacted structure lies 3.8 eV lower in r²SCAN+rVV10. Its own record lists doubts.", "r²SCAN+rVV10": 3.86, "PBEsol": 3.77, "rev-vdW-DF2": 3.7}, {"member": "Ni", "note": "Its own record lists doubts.", "r²SCAN+rVV10": 2.07, "PBEsol": 1.9, "rev-vdW-DF2": 1.93}, {"member": "Pd", "note": "Its own record lists doubts.", "r²SCAN+rVV10": 1.91, "PBEsol": 1.81, "rev-vdW-DF2": 1.81}, {"member": "Pt", "note": "Its flat form's atoms differ in height by 0.9 Å, so that form isn't a level layer. Its own record lists doubts.", "r²SCAN+rVV10": 3.02, "PBEsol": 2.94, "rev-vdW-DF2": 2.83}, {"member": "Re", "note": "Its flat form's atoms differ in height by 0.8 Å, so that form isn't a level layer. A reacted structure lies 3.3 eV lower in r²SCAN+rVV10. Its own record lists doubts.", "r²SCAN+rVV10": 5.17, "PBEsol": 5.21, "rev-vdW-DF2": 4.95}, {"member": "Rh", "note": "A reacted structure lies 0.9 eV lower in r²SCAN+rVV10. Its own record lists doubts.", "r²SCAN+rVV10": 2.84, "PBEsol": 2.84, "rev-vdW-DF2": 2.83}, {"member": "Ru", "note": "Its flat form's atoms differ in height by 0.9 Å, so that form isn't a level layer. A reacted structure lies 2.0 eV lower in r²SCAN+rVV10. Its own record lists doubts.", "r²SCAN+rVV10": 3.95, "PBEsol": 4.21, "rev-vdW-DF2": 4.06}, {"member": "Ta", "note": "Its flat form's atoms differ in height by 0.8 Å, so that form isn't a level layer. A reacted structure lies 4.8 eV lower in r²SCAN+rVV10. Its own record lists doubts.", "r²SCAN+rVV10": 4.81, "PBEsol": 4.79, "rev-vdW-DF2": 4.6}, {"member": "Ti", "note": "Its own record lists doubts.", "r²SCAN+rVV10": 2.51, "PBEsol": 2.64, "rev-vdW-DF2": 2.59}, {"member": "W", "note": "A reacted structure lies 4.4 eV lower in r²SCAN+rVV10. Its own record lists doubts.", "r²SCAN+rVV10": 5.51, "PBEsol": 5.46, "rev-vdW-DF2": 5.18}, {"member": "Zn", "r²SCAN+rVV10": 1.37, "PBEsol": 1.28, "rev-vdW-DF2": 0.9}]}]}